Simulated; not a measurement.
{"formula": "Ba5GaAt5", "space_group": "C2/m", "property": "plasma frequency and Fermi velocity", "method": {"name": "r²SCAN+rVV10", "program": "The DFT code and BoltzTraP2 26.3.1", "known_error": "In our tests on 28 metals, its plasma frequencies missed the measured ones by 13% in the median and were mostly too high, most of all in the magnets Fe and FeSn, at 1.7 and 2.6 times the measured."}, "notes": ["BoltzTraP2 interpolated the bands from 826 irreducible k-points. The sums over the Fermi surface are at 300 K, without spin–orbit coupling. The plasma frequency is Drude's, unscreened. All electrons are taken to have one mean free path λ, which isn't calculated. Correlations that make electrons heavier are left out.", "The remaining notes are on the crystal's structure and ground state.", "Nearly all the compounds of At from which the hull is built are copies of like elements' compounds, so a missing competing phase is likelier than usual.", "Spin–orbit coupling, left out unless a result names it, is strong in At. In our r²SCAN tests it raised four astatides' formation energies by 0.2 eV per At atom, lowered KAtF₄'s by as much, and narrowed the astatides' gaps by up to 0.9 eV."], "caution": "Some of these results are doubtful; see the notes after them.", "structure": {"cell": {"a": 16.187, "b": 7.071, "c": 10.14, "beta": 109.38}, "sites": [["Ba", "2a", 0, 0, 0], ["Ba", "4i", 0.3504, 0, 0.1489], ["Ba", "4i", 0.3511, 0, 0.6937], ["Ga", "2b", 0, 0.5, 0], ["At", "2d", 0, 0.5, 0.5], ["At", "4i", 0.1636, 0, 0.817], ["At", "4i", 0.1858, 0, 0.3375]], "relaxed_in": "r²SCAN+rVV10", "starting_structure": "a guess, made by putting other elements into another crystal's structure, with its cell estimated from like compounds, by learned potentials and a fit to DFT's volumes"}, "values": {"plasma_frequency_eV": 0.35, "rms_fermi_velocity_1e5_m_per_s": 1.78, "resistivity_times_mean_free_path_1e-16_ohm_m2": 779, "lowest_plasma_frequency_eV": 0.26, "highest_plasma_frequency_eV": 0.43, "resistivity_times_mean_free_path_along_best_axis_1e-16_ohm_m2": 575, "resistivity_times_mean_free_path_along_worst_axis_1e-16_ohm_m2": null}, "ground_state": {"method": "r²SCAN+rVV10", "program": "dft", "energy_above_hull_meV_per_atom": 21, "magnetic_order": "none"}, "notes_on_the_results": {"notes": ["The plasma frequency is 0.43 eV along b, 0.35 at 23° from [101] and 0.26 at 4° from [10−1], with a root mean square of 0.35. On their own k-mesh, these sums have 0.075 states per eV and atom at the Fermi level.", "The resistivity times λ is 575 × 10⁻¹⁶ Ω m² along b, 711 at 23° from [101] and 1400 at 4° from [10−1], with a harmonic mean of 779. A product of over 999 isn't given as a value, since it is only rough, and the k-mesh's noise can make it far too low.", "In this method it has few carriers, whose number rests on a slight overlap of the bands, so these figures are only rough.", "The remaining notes are on the crystal's structure and ground state.", "The ground state's bands, in r²SCAN+rVV10, touch or overlap only slightly, and that functional can close a real gap."]}, "run_times": {"this_property": ["r²SCAN+rVV10 single point with band energies, 7 runs (11 atoms, 100 k-points): from 58 s (bands at 40 k-points) to 5.2 min (bands at 826 k-points) on 16 vCPUs (Intel Xeon), summing to 17 min.", "BoltzTraP2, band interpolation and Boltzmann transport, 4 runs (11 atoms, 6 bands): from 3 s (40 irreducible k-points) to 3 s (826 irreducible k-points) on 4 vCPUs (AMD EPYC), summing to 12 s.", "Together these used 4.5 vCPU-hours."]}}